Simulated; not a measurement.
{"formula": "CsTe2F9", "space_group": "P-1", "property": "orbital make-up of the electronic states", "method": {"name": "r²SCAN+rVV10, with Löwdin's projections of the states", "program": "our DFT code", "known_error": "In our tests on 61 crystals, our DFT code and VASP agreed within 0.05 eV on a centre and 1 point on a share nine times in ten, but another choice of orbitals often changes a share by 10 to 60% of itself, and typically moves a centre by 0.1 eV, or by 0.3 for an early metal's d and 0.7 for a metal's p."}, "notes": ["Our DFT code projects the states on free atoms' orbitals, made orthogonal by Löwdin's method, and our own script averages over energy, so counts and shares are approximate.", "A shell's centre is the mean energy of the middle 80% of its filled states, over all its element's atoms, and its marks are the means around their 10% and 90% points. Its count includes its share of the bonds, so a formally empty shell has one too.", "What a shell has below the lowest energy that is counted, as in the 2s bands of N, O and F, is left out, so its count can be short.", "Energies are from the valence-band top, and states are counted down to −12 eV, or −17 for Cs 5p and Te 5s. A shell may have gaps between its marks, so its centre is a mean and needn't be a level. Weight in a distant band can pull a mark far out, and the centre too.", "The shares of the highest filled and the lowest empty state are means over any states that are degenerate with them. Those within 0.3 eV can differ, since a flatter band nearby can outweigh that state.", "The rest of the states lies in shells that aren't named, such as most elements' outer s, or in no orbital, as between the atoms. Most metals' empty p shells aren't projected on, so their neighbours' counts and shares take in part of that weight.", "The empty d shell of Cs isn't projected on, so the other atoms' shares take in part of that weight.", "These states are calculated without spin–orbit coupling, which would split Cs 5p and Te 5p.", "The remaining notes are on the crystal's structure and ground state.", "The gap of a halide in r²SCAN+rVV10 is typically 25 to 35% too narrow, by our tests."], "values": {"filled_shells": {"Cs 5p": {"electrons_per_atom": 6.0, "centre_eV": -4.84, "lower_mark_eV": -5.5, "upper_mark_eV": -3.1}, "Te 5s": {"electrons_per_atom": 1.6, "centre_eV": -7.46, "lower_mark_eV": -10.3, "upper_mark_eV": -0.4}, "Te 5p": {"electrons_per_atom": 1.5, "centre_eV": -4.52, "lower_mark_eV": -5.9, "upper_mark_eV": -0.5}, "F 2p": {"electrons_per_atom": 5.6, "centre_eV": -3.03, "lower_mark_eV": -5.5, "upper_mark_eV": -1.6}}, "shares_within_0.3_eV_of_the_valence_band_top_percent": {"F 2p": 60, "Te 5s": 23, "Te 5p": 15, "the rest": 2}, "shares_within_0.3_eV_of_the_conduction_band_bottom_percent": {"Te 5p": 70, "F 2p": 19, "the rest": 10}, "shares_of_the_highest_filled_state_percent": {"F 2p": 59, "Te 5s": 24, "Te 5p": 16, "the rest": 2}, "shares_of_the_lowest_empty_state_percent": {"Te 5p": 70, "F 2p": 19, "Te 5s": 1, "the rest": 10}}, "structure": {"cell": {"a": 4.646, "b": 9.421, "c": 9.831, "alpha": 105.38, "beta": 93.08, "gamma": 96.3}, "sites": [["Cs", "2i", 0.1427, 0.2766, 0.0325], ["Te", "2i", 0.119, 0.3952, 0.6562], ["Te", "2i", 0.3628, 0.957, 0.6842], ["F", "2i", 0.0861, 0.4374, 0.3568], ["F", "2i", 0.1211, 0.9535, 0.8422], ["F", "2i", 0.1702, 0.6212, 0.2183], ["F", "2i", 0.2064, 0.7351, 0.475], ["F", "2i", 0.2143, 0.2166, 0.7176], ["F", "2i", 0.2781, 0.0505, 0.4158], ["F", "2i", 0.3133, 0.5213, 0.8386], ["F", "2i", 0.3871, 0.9121, 0.1674], ["F", "2i", 0.4894, 0.7927, 0.7333]], "relaxed_in": "r²SCAN+rVV10", "starting_structure": "a guess, made by putting other elements into another crystal's structure, and relaxing or resizing it with learned potentials"}, "ground_state": {"method": "r²SCAN+rVV10", "program": "our DFT code", "energy_above_hull_meV_per_atom": 0, "magnetic_order": "none"}, "notes_on_the_results": {"notes": ["Cs 5p nowhere holds most of the states, so it has no band of its own."]}, "run_times": {"this_property": ["Our DFT code, r²SCAN+rVV10 single point with density of states (24 atoms, 54 k-points, 432-point k-mesh for the density of states): 1.9 min on 16 vCPUs (Intel Xeon)."]}}